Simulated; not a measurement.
{"formula": "GdAt2Br", "space_group": "C2/m", "property": "altermagnetism and spin splitting", "method": {"name": "r²SCAN+rVV10", "program": "dft", "known_error": "Its classing of a given order agreed with a second analysis for all 137 antiferromagnets in our tests, so it is as sure as the calculated order and structure."}, "notes": ["These values belong to the calculated collinear order, which may well not be the real one, and another order would have others.", "The values leave out spin–orbit coupling.", "The remaining notes are on the crystal's structure and ground state.", "Nearly all the compounds of At from which the hull is built are copies of like elements' compounds, so a missing competing phase is likelier than usual.", "Spin–orbit coupling, left out unless a result names it, is strong in At. In our r²SCAN tests it raised four astatides' formation energies by 0.2 eV per At atom, lowered KAtF₄'s by as much, and narrowed the astatides' gaps by up to 0.9 eV.", "The gap in r²SCAN+rVV10 is typically 20 to 30% too narrow, by our tests.", "With spin–orbit coupling a gap in r²SCAN+rVV10 is usually too narrow, so it needn't be nearer the real one than the gap without.", "r²SCAN+rVV10 can choose the wrong magnetic order, or give one to a crystal that really has none."], "structure": {"cell": {"a": 7.646, "b": 12.847, "c": 7.488, "beta": 108.87}, "sites": [["Gd", "4g", 0, 0.1621, 0], ["At", "8j", 0.2513, 0.1659, 0.7414], ["Br", "4i", 0.2104, 0, 0.2271]], "relaxed_in": "r²SCAN+rVV10", "starting_structure": "a guess, made by putting other elements into another crystal's structure, with its cell estimated from like compounds, by learned potentials and a fit to DFT's volumes"}, "values": {"is_altermagnet": false, "largest_spin_moment_within_a_sphere_μB": 6.98}, "ground_state": {"method": "r²SCAN+rVV10", "program": "dft", "energy_above_hull_meV_per_atom": 24, "magnetic_order": "antiferromagnetic"}, "notes_on_the_results": {"notes": ["In the calculated order, spins are opposed in all of the Gd–Gd pairs at 4.16 Å and in all at 4.44 Å. The real crystal's pattern can be another.", "It isn't an altermagnet, since an inversion takes one spin's atoms to the other's, which makes the two spins' bands the same at every k-point. None of the orders that were searched is one."]}}